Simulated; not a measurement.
{"series": "Thermal ALD on W(110) with O3 and then H2", "what_changes": "the metal's precursor", "about": "These values are gathered from the members' own records, and the series may have further members that aren't given here. A pair of members is compared in the methods that have both. The methods disagree on it if two put it in opposite orders, each by more than any stated margin, and it's otherwise too close to tell if one is within that margin. Signs are counted likewise. A percentage is null where the mean size is within the margin. Agreement between methods doesn't show that they're right.", "quantities": [{"quantity": "the lowest temperature at which the film grows, limited or not, in K", "methods_and_checks": ["Our own mean-field simulations of thermal ALD on one face of the film, every 25 °C from 50 to 650 °C, with rate constants from plane-wave DFT: rev-vdW-DF2's structures and vibrations, and each functional's single points. Doses are 10 Pa of the precursor for 2 s and 100 Pa of each co-reactant for 10 s. optB88-vdW is close kin to rev-vdW-DF2, and RPBE has no dispersion, which can give a molecule a false barrier to landing. The model has only the film's own surface and buries free carbon only where a quantity says so, so it can miss the decomposition that ends a real window. It assumes that by-products never return, so that an uphill cycle can run, that a dose of Si or B limits itself, and that just one layer of a compound film can react in a cycle, and mixes freely. It also assumes that H and a co-reactant's own species don't crowd the precursor's, though in DFT's layers they do. Many windows rest on that, so a note gives rev-vdW-DF2's value with shared crowding where it differs. Each cycle has its own list of steps, whose choice can change a carbon-bearing precursor's growth hundreds of times, and decide whether there is any. A full layer can jam, since a step's products need their whole size in it, which can give a false lack of growth. Growth can be very sensitive to those sizes: making one residue 7% smaller cut one cycle's a hundredfold, and giving fragments that differ only in H their own sizes, in place of one, moved some onsets by over 200 K, in several functionals alike. Growth counts as the film's where it's near its composition, the precursor doesn't go on depositing with its residues, and no one foreign solid stays favoured, with over one atom a nm² of its foreign elements on the face, through all the doses (in unlimited growth, the precursor's) of the last cycle, or of most of the last ones where they swing. One usually is after some dose, so a real film may be impure. Growth doesn't count as self-limited where a longer dose of the precursor, or of a co-reactant with Al or Zn, was found to raise the deposit steeply, to several layers. All four functionals put every checked deposition from a halide, a carbonyl or RuO4 too far uphill, by about half of its enthalpy's mean size, so a lack of growth, or etching, may be false even where they agree. This model missed our pass mark against published processes (70% of each outcome right, and temperatures within 50 K, better than guessing their median and 75% in order). So did an earlier version, whose cases guided its changes. It ran at its own doses, on flat faces, and is fitted to no case, but wasn't built blind to any. Growth counted, self-limited or not, at any temperature that the paper tried, unless one foreign solid stayed favoured. The figures are rev-vdW-DF2's. Its new cases are too few for a pass. Of 6 processes that grew the metal, it grew it in 3, but all of those are just old cases with one more dose. In 6 that grew an oxide or a nitride, it grew no metal, but nothing else either. For 7 precursors, its temperatures of decomposition were a mean 219 K from the published ones (42% of the absolute temperature; +162 K with its sign), or 120 K (23%; +40 K) if their carbon can become graphite, against 85 K for guessing their median. Many of the published ones are only upper bounds, and one is disputed. On the old cases, which are no test of the changes, it grew the metal in 19 of the 24 that did (RPBE in 4, and rev-vdW-DF2 in 2 if every adsorbate crowds every other), and wrongly in 3 of the 11 that didn't. It was off by 78 K (16%; +58 K) in 18 lowest reported temperatures of growth, against 47 K for guessing, and by 267 K (50%; +255 K) in 8 of decomposition, or 126 K (24%; +37 K) with graphite, against 86 K. Temperatures outside 50 to 650 °C count as those ends, and without graphite 9 of the 15 precursors didn't decompose below 650 °C. Most of the processes that grew the metal burn the ligands of Ru, Rh or Ir, and none confirms the model's growth from a chloride, or of a silicide or an aluminide. The model also missed our pass mark on published processes for Co, Cu, Ni, Pt, W and four nitrides, with no silicide or aluminide among them. They were listed beforehand, but the model was then changed after runs on closely related cycles, and a few weren't calculated. In rev-vdW-DF2 it grew the metal in 13 of 15 that did (7 if every adsorbate crowds every other, and 4 in RPBE), though two of those were only a Cu precursor's own decomposition. The count stayed at 13 until more of nitrogen's steps were added, which made it 14, but that came after these results had been seen, so the gain is no test. It grew the metal in just 2 of 12 more that had been set aside as poorer tests. It grew a conducting nitride in 2 of 10 that did, and only from 450 °C. Of 28 that gave an oxide, another nitride or nothing, it wrongly grew the conductor in 11 (4 with that crowding), and nothing in 14. With O₂ or O₃ as the only co-reactant, all 12 processes of Co, Cu, Ni and W really gave oxides, but it gave the metal in 7. It was off by a mean 122 K (23% of the absolute temperature; +89 K with its sign) in 11 lowest reported temperatures of growth, most of all on the nitrides, against 79 K for guessing their median. In 11 temperatures of decomposition, many only bounds and none on Cu or Ni, it was off by 264 K (51%; +264 K), or 135 K (26%; +84 K) with graphite, against 66 K. Those figures count as 650 °C the 2 that didn't grow below that, and the 7 that didn't decompose (1 with graphite)."], "members": [{"member": "W((CH3)3CN)2(N(CH3)2)2", "note": "None up to 923 K in RPBE. With shared crowding, none. At 475 °C rev-vdW-DF2 favours solid WC after W((CH3)3CN)2(N(CH3)2)2, by 0.25 eV an atom; and W17O47 after O3, by 1.75 eV an atom; and W17O47 after H2, by 0.04 eV an atom. The model keeps such atoms on top, for another dose to remove, so a real film may be less pure, or that solid. The precursor's carbon has no sink in the model's main runs, so any that stays shuts the face, and limits the growth by assumption. A lack of deposition by the precursor alone, or a window's upper end, is therefore no sign that it's stable. In the other limit, if its carbon can also become graphite with no barrier, which may be too easy, the precursor alone first goes on depositing at 450 °C in rev-vdW-DF2. Only bare C atoms and chains become graphite, so any other fragments can jam the face, and delay that by over 100 K. Near or below the simulated amounts of O*, DFT's layers rebuild the face or react, so their saturation is unsure, and a real face may go on reacting.", "rev-vdW-DF2": 748.0, "r²SCAN+rVV10": 798.0, "optB88-vdW": 723.0}, {"member": "W(C6H6)2", "note": "None up to 923 K in RPBE. With shared crowding, none. The cycles already deposit from 623 K in r²SCAN+rVV10 (solid WO2) and 573 K in optB88-vdW (solid W17O47), and only the favouring of that solid keeps this from counting. How much of it would form wasn't calculated. At 350 °C rev-vdW-DF2 favours solid WC after W(C6H6)2, by 0.44 eV an atom; and W17O47 after O3, by 1.85 eV an atom; and W17O47 after H2, by 0.49 eV an atom. The model keeps such atoms on top, for another dose to remove, so a real film may be less pure, or that solid. The precursor's carbon has no sink in the model's main runs, so any that stays shuts the face, and limits the growth by assumption. A lack of deposition by the precursor alone, or a window's upper end, is therefore no sign that it's stable. In the other limit, if its carbon can also become graphite with no barrier, which may be too easy, the precursor alone first goes on depositing at 200 °C in rev-vdW-DF2. Only bare C atoms and chains become graphite, so any other fragments can jam the face, and delay that by over 100 K. Near or below the simulated amounts of O*, DFT's layers rebuild the face or react, so their saturation is unsure, and a real face may go on reacting.", "rev-vdW-DF2": 573.0, "r²SCAN+rVV10": 698.0, "optB88-vdW": 598.0}, {"member": "W(CH3)6", "note": "None up to 923 K in RPBE. With shared crowding, none. The cycles already deposit from 373 K in rev-vdW-DF2 (solid W17O47), 323 K in r²SCAN+rVV10 (solid W17O47) and 323 K in optB88-vdW (solid W17O47), and only the favouring of that solid keeps this from counting. How much of it would form wasn't calculated. At 300 °C rev-vdW-DF2 favours solid C after W(CH3)6, by 0.58 eV an atom; and W17O47 after O3, by 1.88 eV an atom; and W17O47 after H2, by 0.67 eV an atom. The model keeps such atoms on top, for another dose to remove, so a real film may be less pure, or that solid. The precursor's carbon has no sink in the model's main runs, so any that stays shuts the face, and limits the growth by assumption. A lack of deposition by the precursor alone, or a window's upper end, is therefore no sign that it's stable. In the other limit, if its carbon can also become graphite with no barrier, which may be too easy, the precursor alone first goes on depositing at 100 °C in rev-vdW-DF2. Only bare C atoms and chains become graphite, so any other fragments can jam the face, and delay that by over 100 K. At 75 °C in rev-vdW-DF2; 125 °C in r²SCAN+rVV10 the cycles don't settle, but swing, and their mean is given. Such swings need the model's uniform layer, and may not be real. Near or below the simulated amounts of O*, DFT's layers rebuild the face or react, so their saturation is unsure, and a real face may go on reacting.", "rev-vdW-DF2": 448.0, "r²SCAN+rVV10": 548.0, "optB88-vdW": 548.0}, {"member": "W(CO)6", "note": "None up to 923 K in RPBE. With shared crowding, none. The cycles already deposit from 398 K in rev-vdW-DF2 (solid W17O47), 423 K in r²SCAN+rVV10 (solid W17O47) and 348 K in optB88-vdW (solid W17O47), and only the favouring of that solid keeps this from counting. How much of it would form wasn't calculated. The precursor's carbon has no sink in the model's main runs, so any that stays shuts the face, and limits the growth by assumption. A lack of deposition by the precursor alone, or a window's upper end, is therefore no sign that it's stable. In the other limit, if its carbon can also become graphite with no barrier, which may be too easy, the precursor alone still stops up to 650 °C in rev-vdW-DF2. Other residues, or fragments that don't reach bare C, can still shut the face, so that is no sign of stability either. Growth counts as self-limited at 625 to 650 °C in optB88-vdW, but may not be saturated, since at up to 100 K less the deposit rises steeply with a longer dose. Near or below the simulated amounts of O*, DFT's layers rebuild the face or react, so their saturation is unsure, and a real face may go on reacting.", "rev-vdW-DF2": 698.0, "r²SCAN+rVV10": 698.0, "optB88-vdW": 648.0}, {"member": "WH2Cp2", "note": "With shared crowding, none. The cycles already deposit from 523 K in rev-vdW-DF2 (solid W17O47), 573 K in r²SCAN+rVV10 (solid W17O47), 548 K in optB88-vdW (solid W17O47) and 423 K in RPBE (solid W17O47), and only the favouring of that solid keeps this from counting. How much of it would form wasn't calculated. At 350 °C rev-vdW-DF2 favours solid C after WH2Cp2, by 1.41 eV an atom; and W17O47 after O3, by 1.85 eV an atom; and W17O47 after H2, by 0.49 eV an atom. The model keeps such atoms on top, for another dose to remove, so a real film may be less pure, or that solid. As the precursor lands, a ligand already lets go of much of its hold on the metal, so its binding includes that, and its first barriers aren't those of the whole molecule. Whether a search finds such a form is partly chance, and can make similar precursors' binding differ by over 2 eV. The precursor's carbon has no sink in the model's main runs, so any that stays shuts the face, and limits the growth by assumption. A lack of deposition by the precursor alone, or a window's upper end, is therefore no sign that it's stable. In the other limit, if its carbon can also become graphite with no barrier, which may be too easy, the precursor alone first goes on depositing at 150 °C in rev-vdW-DF2. Only bare C atoms and chains become graphite, so any other fragments can jam the face, and delay that by over 100 K. Near or below the simulated amounts of O*, DFT's layers rebuild the face or react, so their saturation is unsure, and a real face may go on reacting.", "rev-vdW-DF2": 573.0, "r²SCAN+rVV10": 648.0, "optB88-vdW": 573.0, "RPBE": 598.0}], "agreement": {"margin": 25.0, "all methods but RPBE": {"on_each_member's_sign": {"agree": 5, "disagree": 0}, "on_each_pair's_order": {"agree": 7, "disagree": 0, "too_close_to_tell": 3}}, "all methods": {"on_each_member's_sign": {"agree": 5, "disagree": 0}, "on_each_pair's_order": {"agree": 7, "disagree": 0, "too_close_to_tell": 3}}, "r²SCAN+rVV10 against rev-vdW-DF2": {"on_each_member's_sign": {"agree": 5, "disagree": 0}, "on_each_pair's_order": {"agree": 8, "disagree": 0, "too_close_to_tell": 2}, "mean_difference": 70.0, "mean_absolute_difference_as_percent_of_the_mean_size": 11.5, "mean_absolute_difference_in_changes_between_members_as_percent_of_their_mean_size": 41.4}, "optB88-vdW against rev-vdW-DF2": {"on_each_member's_sign": {"agree": 5, "disagree": 0}, "on_each_pair's_order": {"agree": 8, "disagree": 0, "too_close_to_tell": 2}, "mean_difference": 10.0, "mean_absolute_difference_as_percent_of_the_mean_size": 6.6, "mean_absolute_difference_in_changes_between_members_as_percent_of_their_mean_size": 48.3}}}, {"quantity": "the lowest temperature at which one dose of the precursor by itself leaves a C atom a nm² in broken ligands, in K", "methods_and_checks": ["Our own mean-field simulations of thermal ALD on one face of the film, every 25 °C from 50 to 650 °C, with rate constants from plane-wave DFT: rev-vdW-DF2's structures and vibrations, and each functional's single points. Doses are 10 Pa of the precursor for 2 s and 100 Pa of each co-reactant for 10 s. optB88-vdW is close kin to rev-vdW-DF2, and RPBE has no dispersion, which can give a molecule a false barrier to landing. The model has only the film's own surface and buries free carbon only where a quantity says so, so it can miss the decomposition that ends a real window. It assumes that by-products never return, so that an uphill cycle can run, that a dose of Si or B limits itself, and that just one layer of a compound film can react in a cycle, and mixes freely. It also assumes that H and a co-reactant's own species don't crowd the precursor's, though in DFT's layers they do. Many windows rest on that, so a note gives rev-vdW-DF2's value with shared crowding where it differs. Each cycle has its own list of steps, whose choice can change a carbon-bearing precursor's growth hundreds of times, and decide whether there is any. A full layer can jam, since a step's products need their whole size in it, which can give a false lack of growth. Growth can be very sensitive to those sizes: making one residue 7% smaller cut one cycle's a hundredfold, and giving fragments that differ only in H their own sizes, in place of one, moved some onsets by over 200 K, in several functionals alike. Growth counts as the film's where it's near its composition, the precursor doesn't go on depositing with its residues, and no one foreign solid stays favoured, with over one atom a nm² of its foreign elements on the face, through all the doses (in unlimited growth, the precursor's) of the last cycle, or of most of the last ones where they swing. One usually is after some dose, so a real film may be impure. Growth doesn't count as self-limited where a longer dose of the precursor, or of a co-reactant with Al or Zn, was found to raise the deposit steeply, to several layers. All four functionals put every checked deposition from a halide, a carbonyl or RuO4 too far uphill, by about half of its enthalpy's mean size, so a lack of growth, or etching, may be false even where they agree. This model missed our pass mark against published processes (70% of each outcome right, and temperatures within 50 K, better than guessing their median and 75% in order). So did an earlier version, whose cases guided its changes. It ran at its own doses, on flat faces, and is fitted to no case, but wasn't built blind to any. Growth counted, self-limited or not, at any temperature that the paper tried, unless one foreign solid stayed favoured. The figures are rev-vdW-DF2's. Its new cases are too few for a pass. Of 6 processes that grew the metal, it grew it in 3, but all of those are just old cases with one more dose. In 6 that grew an oxide or a nitride, it grew no metal, but nothing else either. For 7 precursors, its temperatures of decomposition were a mean 219 K from the published ones (42% of the absolute temperature; +162 K with its sign), or 120 K (23%; +40 K) if their carbon can become graphite, against 85 K for guessing their median. Many of the published ones are only upper bounds, and one is disputed. On the old cases, which are no test of the changes, it grew the metal in 19 of the 24 that did (RPBE in 4, and rev-vdW-DF2 in 2 if every adsorbate crowds every other), and wrongly in 3 of the 11 that didn't. It was off by 78 K (16%; +58 K) in 18 lowest reported temperatures of growth, against 47 K for guessing, and by 267 K (50%; +255 K) in 8 of decomposition, or 126 K (24%; +37 K) with graphite, against 86 K. Temperatures outside 50 to 650 °C count as those ends, and without graphite 9 of the 15 precursors didn't decompose below 650 °C. Most of the processes that grew the metal burn the ligands of Ru, Rh or Ir, and none confirms the model's growth from a chloride, or of a silicide or an aluminide. The model also missed our pass mark on published processes for Co, Cu, Ni, Pt, W and four nitrides, with no silicide or aluminide among them. They were listed beforehand, but the model was then changed after runs on closely related cycles, and a few weren't calculated. In rev-vdW-DF2 it grew the metal in 13 of 15 that did (7 if every adsorbate crowds every other, and 4 in RPBE), though two of those were only a Cu precursor's own decomposition. The count stayed at 13 until more of nitrogen's steps were added, which made it 14, but that came after these results had been seen, so the gain is no test. It grew the metal in just 2 of 12 more that had been set aside as poorer tests. It grew a conducting nitride in 2 of 10 that did, and only from 450 °C. Of 28 that gave an oxide, another nitride or nothing, it wrongly grew the conductor in 11 (4 with that crowding), and nothing in 14. With O₂ or O₃ as the only co-reactant, all 12 processes of Co, Cu, Ni and W really gave oxides, but it gave the metal in 7. It was off by a mean 122 K (23% of the absolute temperature; +89 K with its sign) in 11 lowest reported temperatures of growth, most of all on the nitrides, against 79 K for guessing their median. In 11 temperatures of decomposition, many only bounds and none on Cu or Ni, it was off by 264 K (51%; +264 K), or 135 K (26%; +84 K) with graphite, against 66 K. Those figures count as 650 °C the 2 that didn't grow below that, and the 7 that didn't decompose (1 with graphite)."], "members": [{"member": "W((CH3)3CN)2(N(CH3)2)2", "note": "Perhaps lower in rev-vdW-DF2, r²SCAN+rVV10, optB88-vdW and RPBE. The precursor's carbon has no sink in the model's main runs, so any that stays shuts the face, and limits the growth by assumption. A lack of deposition by the precursor alone, or a window's upper end, is therefore no sign that it's stable. In the other limit, if its carbon can also become graphite with no barrier, which may be too easy, the precursor alone first goes on depositing at 450 °C in rev-vdW-DF2. Only bare C atoms and chains become graphite, so any other fragments can jam the face, and delay that by over 100 K.", "rev-vdW-DF2": 323.0, "r²SCAN+rVV10": 323.0, "optB88-vdW": 323.0, "RPBE": 323.0}, {"member": "W(C6H6)2", "note": "None up to 923 K in RPBE. Perhaps lower in rev-vdW-DF2, r²SCAN+rVV10 and optB88-vdW. The precursor's carbon has no sink in the model's main runs, so any that stays shuts the face, and limits the growth by assumption. A lack of deposition by the precursor alone, or a window's upper end, is therefore no sign that it's stable. In the other limit, if its carbon can also become graphite with no barrier, which may be too easy, the precursor alone first goes on depositing at 200 °C in rev-vdW-DF2. Only bare C atoms and chains become graphite, so any other fragments can jam the face, and delay that by over 100 K.", "rev-vdW-DF2": 323.0, "r²SCAN+rVV10": 323.0, "optB88-vdW": 323.0}, {"member": "W(CH3)6", "note": "None up to 923 K in RPBE. Perhaps lower in rev-vdW-DF2, r²SCAN+rVV10 and optB88-vdW. The precursor's carbon has no sink in the model's main runs, so any that stays shuts the face, and limits the growth by assumption. A lack of deposition by the precursor alone, or a window's upper end, is therefore no sign that it's stable. In the other limit, if its carbon can also become graphite with no barrier, which may be too easy, the precursor alone first goes on depositing at 100 °C in rev-vdW-DF2. Only bare C atoms and chains become graphite, so any other fragments can jam the face, and delay that by over 100 K.", "rev-vdW-DF2": 323.0, "r²SCAN+rVV10": 323.0, "optB88-vdW": 323.0}, {"member": "W(CO)6", "note": "None up to 923 K in RPBE. Perhaps lower in r²SCAN+rVV10 and optB88-vdW. The precursor's carbon has no sink in the model's main runs, so any that stays shuts the face, and limits the growth by assumption. A lack of deposition by the precursor alone, or a window's upper end, is therefore no sign that it's stable. In the other limit, if its carbon can also become graphite with no barrier, which may be too easy, the precursor alone still stops up to 650 °C in rev-vdW-DF2. Other residues, or fragments that don't reach bare C, can still shut the face, so that is no sign of stability either. Near or below the simulated amounts of O*, DFT's layers rebuild the face or react, so their saturation is unsure, and a real face may go on reacting.", "rev-vdW-DF2": 548.0, "r²SCAN+rVV10": 323.0, "optB88-vdW": 323.0}, {"member": "WH2Cp2", "note": "Perhaps lower in rev-vdW-DF2, r²SCAN+rVV10, optB88-vdW and RPBE. As the precursor lands, a ligand already lets go of much of its hold on the metal, so its binding includes that, and its first barriers aren't those of the whole molecule. Whether a search finds such a form is partly chance, and can make similar precursors' binding differ by over 2 eV. The precursor's carbon has no sink in the model's main runs, so any that stays shuts the face, and limits the growth by assumption. A lack of deposition by the precursor alone, or a window's upper end, is therefore no sign that it's stable. In the other limit, if its carbon can also become graphite with no barrier, which may be too easy, the precursor alone first goes on depositing at 150 °C in rev-vdW-DF2. Only bare C atoms and chains become graphite, so any other fragments can jam the face, and delay that by over 100 K.", "rev-vdW-DF2": 323.0, "r²SCAN+rVV10": 323.0, "optB88-vdW": 323.0, "RPBE": 323.0}], "agreement": {"margin": 25.0, "all methods but RPBE": {"on_each_member's_sign": {"agree": 5, "disagree": 0}, "on_each_pair's_order": {"agree": 0, "disagree": 0, "too_close_to_tell": 10}}, "all methods": {"on_each_member's_sign": {"agree": 5, "disagree": 0}, "on_each_pair's_order": {"agree": 0, "disagree": 0, "too_close_to_tell": 10}}, "r²SCAN+rVV10 against rev-vdW-DF2": {"on_each_member's_sign": {"agree": 5, "disagree": 0}, "on_each_pair's_order": {"agree": 0, "disagree": 0, "too_close_to_tell": 10}, "mean_difference": -45.0, "mean_absolute_difference_as_percent_of_the_mean_size": 12.2, "mean_absolute_difference_in_changes_between_members_as_percent_of_their_mean_size": 100.0}, "optB88-vdW against rev-vdW-DF2": {"on_each_member's_sign": {"agree": 5, "disagree": 0}, "on_each_pair's_order": {"agree": 0, "disagree": 0, "too_close_to_tell": 10}, "mean_difference": -45.0, "mean_absolute_difference_as_percent_of_the_mean_size": 12.2, "mean_absolute_difference_in_changes_between_members_as_percent_of_their_mean_size": 100.0}, "RPBE against rev-vdW-DF2": {"on_each_member's_sign": {"agree": 2, "disagree": 0}, "on_each_pair's_order": {"agree": 0, "disagree": 0, "too_close_to_tell": 1}, "mean_difference": 0.0, "mean_absolute_difference_as_percent_of_the_mean_size": 0.0, "mean_absolute_difference_in_changes_between_members_as_percent_of_their_mean_size": null}}}, {"quantity": "the lowest temperature at which the precursor by itself goes on depositing if its carbon can also become graphite with no barrier, in K", "methods_and_checks": ["Our own mean-field simulations of thermal ALD on one face of the film, every 25 °C from 50 to 650 °C, with rate constants from plane-wave DFT: rev-vdW-DF2's structures and vibrations, and each functional's single points. Doses are 10 Pa of the precursor for 2 s and 100 Pa of each co-reactant for 10 s. optB88-vdW is close kin to rev-vdW-DF2, and RPBE has no dispersion, which can give a molecule a false barrier to landing. The model has only the film's own surface and buries free carbon only where a quantity says so, so it can miss the decomposition that ends a real window. It assumes that by-products never return, so that an uphill cycle can run, that a dose of Si or B limits itself, and that just one layer of a compound film can react in a cycle, and mixes freely. It also assumes that H and a co-reactant's own species don't crowd the precursor's, though in DFT's layers they do. Many windows rest on that, so a note gives rev-vdW-DF2's value with shared crowding where it differs. Each cycle has its own list of steps, whose choice can change a carbon-bearing precursor's growth hundreds of times, and decide whether there is any. A full layer can jam, since a step's products need their whole size in it, which can give a false lack of growth. Growth can be very sensitive to those sizes: making one residue 7% smaller cut one cycle's a hundredfold, and giving fragments that differ only in H their own sizes, in place of one, moved some onsets by over 200 K, in several functionals alike. Growth counts as the film's where it's near its composition, the precursor doesn't go on depositing with its residues, and no one foreign solid stays favoured, with over one atom a nm² of its foreign elements on the face, through all the doses (in unlimited growth, the precursor's) of the last cycle, or of most of the last ones where they swing. One usually is after some dose, so a real film may be impure. Growth doesn't count as self-limited where a longer dose of the precursor, or of a co-reactant with Al or Zn, was found to raise the deposit steeply, to several layers. All four functionals put every checked deposition from a halide, a carbonyl or RuO4 too far uphill, by about half of its enthalpy's mean size, so a lack of growth, or etching, may be false even where they agree. This model missed our pass mark against published processes (70% of each outcome right, and temperatures within 50 K, better than guessing their median and 75% in order). So did an earlier version, whose cases guided its changes. It ran at its own doses, on flat faces, and is fitted to no case, but wasn't built blind to any. Growth counted, self-limited or not, at any temperature that the paper tried, unless one foreign solid stayed favoured. The figures are rev-vdW-DF2's. Its new cases are too few for a pass. Of 6 processes that grew the metal, it grew it in 3, but all of those are just old cases with one more dose. In 6 that grew an oxide or a nitride, it grew no metal, but nothing else either. For 7 precursors, its temperatures of decomposition were a mean 219 K from the published ones (42% of the absolute temperature; +162 K with its sign), or 120 K (23%; +40 K) if their carbon can become graphite, against 85 K for guessing their median. Many of the published ones are only upper bounds, and one is disputed. On the old cases, which are no test of the changes, it grew the metal in 19 of the 24 that did (RPBE in 4, and rev-vdW-DF2 in 2 if every adsorbate crowds every other), and wrongly in 3 of the 11 that didn't. It was off by 78 K (16%; +58 K) in 18 lowest reported temperatures of growth, against 47 K for guessing, and by 267 K (50%; +255 K) in 8 of decomposition, or 126 K (24%; +37 K) with graphite, against 86 K. Temperatures outside 50 to 650 °C count as those ends, and without graphite 9 of the 15 precursors didn't decompose below 650 °C. Most of the processes that grew the metal burn the ligands of Ru, Rh or Ir, and none confirms the model's growth from a chloride, or of a silicide or an aluminide. The model also missed our pass mark on published processes for Co, Cu, Ni, Pt, W and four nitrides, with no silicide or aluminide among them. They were listed beforehand, but the model was then changed after runs on closely related cycles, and a few weren't calculated. In rev-vdW-DF2 it grew the metal in 13 of 15 that did (7 if every adsorbate crowds every other, and 4 in RPBE), though two of those were only a Cu precursor's own decomposition. The count stayed at 13 until more of nitrogen's steps were added, which made it 14, but that came after these results had been seen, so the gain is no test. It grew the metal in just 2 of 12 more that had been set aside as poorer tests. It grew a conducting nitride in 2 of 10 that did, and only from 450 °C. Of 28 that gave an oxide, another nitride or nothing, it wrongly grew the conductor in 11 (4 with that crowding), and nothing in 14. With O₂ or O₃ as the only co-reactant, all 12 processes of Co, Cu, Ni and W really gave oxides, but it gave the metal in 7. It was off by a mean 122 K (23% of the absolute temperature; +89 K with its sign) in 11 lowest reported temperatures of growth, most of all on the nitrides, against 79 K for guessing their median. In 11 temperatures of decomposition, many only bounds and none on Cu or Ni, it was off by 264 K (51%; +264 K), or 135 K (26%; +84 K) with graphite, against 66 K. Those figures count as 650 °C the 2 that didn't grow below that, and the 7 that didn't decompose (1 with graphite)."], "members": [{"member": "W((CH3)3CN)2(N(CH3)2)2", "note": "No temperature can be given in RPBE. The precursor's carbon has no sink in the model's main runs, so any that stays shuts the face, and limits the growth by assumption. A lack of deposition by the precursor alone, or a window's upper end, is therefore no sign that it's stable. In the other limit, if its carbon can also become graphite with no barrier, which may be too easy, the precursor alone first goes on depositing at 450 °C in rev-vdW-DF2. Only bare C atoms and chains become graphite, so any other fragments can jam the face, and delay that by over 100 K.", "rev-vdW-DF2": 723.0, "r²SCAN+rVV10": 798.0, "optB88-vdW": 723.0}, {"member": "W(C6H6)2", "note": "No temperature can be given in RPBE. The precursor's carbon has no sink in the model's main runs, so any that stays shuts the face, and limits the growth by assumption. A lack of deposition by the precursor alone, or a window's upper end, is therefore no sign that it's stable. In the other limit, if its carbon can also become graphite with no barrier, which may be too easy, the precursor alone first goes on depositing at 200 °C in rev-vdW-DF2. Only bare C atoms and chains become graphite, so any other fragments can jam the face, and delay that by over 100 K.", "rev-vdW-DF2": 473.0, "r²SCAN+rVV10": 498.0, "optB88-vdW": 423.0}, {"member": "W(CH3)6", "note": "No temperature can be given in RPBE. With shared crowding, 423 K. The precursor's carbon has no sink in the model's main runs, so any that stays shuts the face, and limits the growth by assumption. A lack of deposition by the precursor alone, or a window's upper end, is therefore no sign that it's stable. In the other limit, if its carbon can also become graphite with no barrier, which may be too easy, the precursor alone first goes on depositing at 100 °C in rev-vdW-DF2. Only bare C atoms and chains become graphite, so any other fragments can jam the face, and delay that by over 100 K.", "rev-vdW-DF2": 373.0, "r²SCAN+rVV10": 398.0, "optB88-vdW": 373.0}, {"member": "W(CO)6", "note": "No temperature can be given in rev-vdW-DF2, r²SCAN+rVV10, optB88-vdW and RPBE. The precursor's carbon has no sink in the model's main runs, so any that stays shuts the face, and limits the growth by assumption. A lack of deposition by the precursor alone, or a window's upper end, is therefore no sign that it's stable. In the other limit, if its carbon can also become graphite with no barrier, which may be too easy, the precursor alone still stops up to 650 °C in rev-vdW-DF2. Other residues, or fragments that don't reach bare C, can still shut the face, so that is no sign of stability either. Near or below the simulated amounts of O*, DFT's layers rebuild the face or react, so their saturation is unsure, and a real face may go on reacting."}, {"member": "WH2Cp2", "note": "With shared crowding, 448 K. As the precursor lands, a ligand already lets go of much of its hold on the metal, so its binding includes that, and its first barriers aren't those of the whole molecule. Whether a search finds such a form is partly chance, and can make similar precursors' binding differ by over 2 eV. The precursor's carbon has no sink in the model's main runs, so any that stays shuts the face, and limits the growth by assumption. A lack of deposition by the precursor alone, or a window's upper end, is therefore no sign that it's stable. In the other limit, if its carbon can also become graphite with no barrier, which may be too easy, the precursor alone first goes on depositing at 150 °C in rev-vdW-DF2. Only bare C atoms and chains become graphite, so any other fragments can jam the face, and delay that by over 100 K.", "rev-vdW-DF2": 423.0, "r²SCAN+rVV10": 448.0, "optB88-vdW": 423.0, "RPBE": 373.0}], "agreement": {"margin": 25.0, "all methods but RPBE": {"on_each_member's_sign": {"agree": 4, "disagree": 0}, "on_each_pair's_order": {"agree": 5, "disagree": 0, "too_close_to_tell": 1}}, "all methods": {"on_each_member's_sign": {"agree": 4, "disagree": 0}, "on_each_pair's_order": {"agree": 5, "disagree": 0, "too_close_to_tell": 1}}, "r²SCAN+rVV10 against rev-vdW-DF2": {"on_each_member's_sign": {"agree": 4, "disagree": 0}, "on_each_pair's_order": {"agree": 6, "disagree": 0}, "mean_difference": 37.5, "mean_absolute_difference_as_percent_of_the_mean_size": 7.5, "mean_absolute_difference_in_changes_between_members_as_percent_of_their_mean_size": 13.6}, "optB88-vdW against rev-vdW-DF2": {"on_each_member's_sign": {"agree": 4, "disagree": 0}, "on_each_pair's_order": {"agree": 5, "disagree": 0, "too_close_to_tell": 1}, "mean_difference": -12.5, "mean_absolute_difference_as_percent_of_the_mean_size": 2.5, "mean_absolute_difference_in_changes_between_members_as_percent_of_their_mean_size": 13.6}}}, {"quantity": "the width of the film's window of self-limited growth up to 400 °C, in K (25 for each temperature in it)", "methods_and_checks": ["Our own mean-field simulations of thermal ALD on one face of the film, every 25 °C from 50 to 650 °C, with rate constants from plane-wave DFT: rev-vdW-DF2's structures and vibrations, and each functional's single points. Doses are 10 Pa of the precursor for 2 s and 100 Pa of each co-reactant for 10 s. optB88-vdW is close kin to rev-vdW-DF2, and RPBE has no dispersion, which can give a molecule a false barrier to landing. The model has only the film's own surface and buries free carbon only where a quantity says so, so it can miss the decomposition that ends a real window. It assumes that by-products never return, so that an uphill cycle can run, that a dose of Si or B limits itself, and that just one layer of a compound film can react in a cycle, and mixes freely. It also assumes that H and a co-reactant's own species don't crowd the precursor's, though in DFT's layers they do. Many windows rest on that, so a note gives rev-vdW-DF2's value with shared crowding where it differs. Each cycle has its own list of steps, whose choice can change a carbon-bearing precursor's growth hundreds of times, and decide whether there is any. A full layer can jam, since a step's products need their whole size in it, which can give a false lack of growth. Growth can be very sensitive to those sizes: making one residue 7% smaller cut one cycle's a hundredfold, and giving fragments that differ only in H their own sizes, in place of one, moved some onsets by over 200 K, in several functionals alike. Growth counts as the film's where it's near its composition, the precursor doesn't go on depositing with its residues, and no one foreign solid stays favoured, with over one atom a nm² of its foreign elements on the face, through all the doses (in unlimited growth, the precursor's) of the last cycle, or of most of the last ones where they swing. One usually is after some dose, so a real film may be impure. Growth doesn't count as self-limited where a longer dose of the precursor, or of a co-reactant with Al or Zn, was found to raise the deposit steeply, to several layers. All four functionals put every checked deposition from a halide, a carbonyl or RuO4 too far uphill, by about half of its enthalpy's mean size, so a lack of growth, or etching, may be false even where they agree. This model missed our pass mark against published processes (70% of each outcome right, and temperatures within 50 K, better than guessing their median and 75% in order). So did an earlier version, whose cases guided its changes. It ran at its own doses, on flat faces, and is fitted to no case, but wasn't built blind to any. Growth counted, self-limited or not, at any temperature that the paper tried, unless one foreign solid stayed favoured. The figures are rev-vdW-DF2's. Its new cases are too few for a pass. Of 6 processes that grew the metal, it grew it in 3, but all of those are just old cases with one more dose. In 6 that grew an oxide or a nitride, it grew no metal, but nothing else either. For 7 precursors, its temperatures of decomposition were a mean 219 K from the published ones (42% of the absolute temperature; +162 K with its sign), or 120 K (23%; +40 K) if their carbon can become graphite, against 85 K for guessing their median. Many of the published ones are only upper bounds, and one is disputed. On the old cases, which are no test of the changes, it grew the metal in 19 of the 24 that did (RPBE in 4, and rev-vdW-DF2 in 2 if every adsorbate crowds every other), and wrongly in 3 of the 11 that didn't. It was off by 78 K (16%; +58 K) in 18 lowest reported temperatures of growth, against 47 K for guessing, and by 267 K (50%; +255 K) in 8 of decomposition, or 126 K (24%; +37 K) with graphite, against 86 K. Temperatures outside 50 to 650 °C count as those ends, and without graphite 9 of the 15 precursors didn't decompose below 650 °C. Most of the processes that grew the metal burn the ligands of Ru, Rh or Ir, and none confirms the model's growth from a chloride, or of a silicide or an aluminide. The model also missed our pass mark on published processes for Co, Cu, Ni, Pt, W and four nitrides, with no silicide or aluminide among them. They were listed beforehand, but the model was then changed after runs on closely related cycles, and a few weren't calculated. In rev-vdW-DF2 it grew the metal in 13 of 15 that did (7 if every adsorbate crowds every other, and 4 in RPBE), though two of those were only a Cu precursor's own decomposition. The count stayed at 13 until more of nitrogen's steps were added, which made it 14, but that came after these results had been seen, so the gain is no test. It grew the metal in just 2 of 12 more that had been set aside as poorer tests. It grew a conducting nitride in 2 of 10 that did, and only from 450 °C. Of 28 that gave an oxide, another nitride or nothing, it wrongly grew the conductor in 11 (4 with that crowding), and nothing in 14. With O₂ or O₃ as the only co-reactant, all 12 processes of Co, Cu, Ni and W really gave oxides, but it gave the metal in 7. It was off by a mean 122 K (23% of the absolute temperature; +89 K with its sign) in 11 lowest reported temperatures of growth, most of all on the nitrides, against 79 K for guessing their median. In 11 temperatures of decomposition, many only bounds and none on Cu or Ni, it was off by 264 K (51%; +264 K), or 135 K (26%; +84 K) with graphite, against 66 K. Those figures count as 650 °C the 2 that didn't grow below that, and the 7 that didn't decompose (1 with graphite)."], "members": [{"member": "W((CH3)3CN)2(N(CH3)2)2", "note": "The precursor's carbon has no sink in the model's main runs, so any that stays shuts the face, and limits the growth by assumption. A lack of deposition by the precursor alone, or a window's upper end, is therefore no sign that it's stable. In the other limit, if its carbon can also become graphite with no barrier, which may be too easy, the precursor alone first goes on depositing at 450 °C in rev-vdW-DF2. Only bare C atoms and chains become graphite, so any other fragments can jam the face, and delay that by over 100 K. Near or below the simulated amounts of O*, DFT's layers rebuild the face or react, so their saturation is unsure, and a real face may go on reacting.", "rev-vdW-DF2": 0.0, "r²SCAN+rVV10": 0.0, "optB88-vdW": 0.0, "RPBE": 0.0}, {"member": "W(C6H6)2", "note": "With shared crowding, 0 K. The precursor's own deposition leaves 0 K of rev-vdW-DF2's window if its carbon can also become graphite with no barrier. At 350 °C rev-vdW-DF2 favours solid WC after W(C6H6)2, by 0.44 eV an atom; and W17O47 after O3, by 1.85 eV an atom; and W17O47 after H2, by 0.49 eV an atom. The model keeps such atoms on top, for another dose to remove, so a real film may be less pure, or that solid. The precursor's carbon has no sink in the model's main runs, so any that stays shuts the face, and limits the growth by assumption. A lack of deposition by the precursor alone, or a window's upper end, is therefore no sign that it's stable. In the other limit, if its carbon can also become graphite with no barrier, which may be too easy, the precursor alone first goes on depositing at 200 °C in rev-vdW-DF2. Only bare C atoms and chains become graphite, so any other fragments can jam the face, and delay that by over 100 K. Near or below the simulated amounts of O*, DFT's layers rebuild the face or react, so their saturation is unsure, and a real face may go on reacting.", "rev-vdW-DF2": 125.0, "r²SCAN+rVV10": 0.0, "optB88-vdW": 100.0, "RPBE": 0.0}, {"member": "W(CH3)6", "note": "With shared crowding, 0 K. The precursor's own deposition leaves 0 K of rev-vdW-DF2's window if its carbon can also become graphite with no barrier. At 300 °C rev-vdW-DF2 favours solid C after W(CH3)6, by 0.58 eV an atom; and W17O47 after O3, by 1.88 eV an atom; and W17O47 after H2, by 0.67 eV an atom. The model keeps such atoms on top, for another dose to remove, so a real film may be less pure, or that solid. The precursor's carbon has no sink in the model's main runs, so any that stays shuts the face, and limits the growth by assumption. A lack of deposition by the precursor alone, or a window's upper end, is therefore no sign that it's stable. In the other limit, if its carbon can also become graphite with no barrier, which may be too easy, the precursor alone first goes on depositing at 100 °C in rev-vdW-DF2. Only bare C atoms and chains become graphite, so any other fragments can jam the face, and delay that by over 100 K. At 75 °C in rev-vdW-DF2; 125 °C in r²SCAN+rVV10 the cycles don't settle, but swing, and their mean is given. Such swings need the model's uniform layer, and may not be real. Near or below the simulated amounts of O*, DFT's layers rebuild the face or react, so their saturation is unsure, and a real face may go on reacting.", "rev-vdW-DF2": 250.0, "r²SCAN+rVV10": 100.0, "optB88-vdW": 150.0, "RPBE": 0.0}, {"member": "W(CO)6", "note": "The precursor's carbon has no sink in the model's main runs, so any that stays shuts the face, and limits the growth by assumption. A lack of deposition by the precursor alone, or a window's upper end, is therefore no sign that it's stable. In the other limit, if its carbon can also become graphite with no barrier, which may be too easy, the precursor alone still stops up to 650 °C in rev-vdW-DF2. Other residues, or fragments that don't reach bare C, can still shut the face, so that is no sign of stability either. Growth counts as self-limited at 625 to 650 °C in optB88-vdW, but may not be saturated, since at up to 100 K less the deposit rises steeply with a longer dose. Near or below the simulated amounts of O*, DFT's layers rebuild the face or react, so their saturation is unsure, and a real face may go on reacting.", "rev-vdW-DF2": 0.0, "r²SCAN+rVV10": 0.0, "optB88-vdW": 50.0, "RPBE": 0.0}, {"member": "WH2Cp2", "note": "With shared crowding, 0 K. The precursor's own deposition leaves 0 K of rev-vdW-DF2's window if its carbon can also become graphite with no barrier. At 350 °C rev-vdW-DF2 favours solid C after WH2Cp2, by 1.41 eV an atom; and W17O47 after O3, by 1.85 eV an atom; and W17O47 after H2, by 0.49 eV an atom. The model keeps such atoms on top, for another dose to remove, so a real film may be less pure, or that solid. As the precursor lands, a ligand already lets go of much of its hold on the metal, so its binding includes that, and its first barriers aren't those of the whole molecule. Whether a search finds such a form is partly chance, and can make similar precursors' binding differ by over 2 eV. The precursor's carbon has no sink in the model's main runs, so any that stays shuts the face, and limits the growth by assumption. A lack of deposition by the precursor alone, or a window's upper end, is therefore no sign that it's stable. In the other limit, if its carbon can also become graphite with no barrier, which may be too easy, the precursor alone first goes on depositing at 150 °C in rev-vdW-DF2. Only bare C atoms and chains become graphite, so any other fragments can jam the face, and delay that by over 100 K. Near or below the simulated amounts of O*, DFT's layers rebuild the face or react, so their saturation is unsure, and a real face may go on reacting.", "rev-vdW-DF2": 125.0, "r²SCAN+rVV10": 50.0, "optB88-vdW": 125.0, "RPBE": 100.0}], "agreement": {"margin": 25.0, "all methods but RPBE": {"on_each_member's_sign": {"agree": 2, "disagree": 0, "too_close_to_tell": 3}, "on_each_pair's_order": {"agree": 5, "disagree": 0, "too_close_to_tell": 5}}, "all methods": {"on_each_member's_sign": {"agree": 1, "disagree": 0, "too_close_to_tell": 4}, "on_each_pair's_order": {"agree": 2, "disagree": 1, "too_close_to_tell": 7}}, "r²SCAN+rVV10 against rev-vdW-DF2": {"on_each_member's_sign": {"agree": 2, "disagree": 0, "too_close_to_tell": 3}, "on_each_pair's_order": {"agree": 6, "disagree": 0, "too_close_to_tell": 4}, "mean_difference": -70.0, "mean_absolute_difference_as_percent_of_the_mean_size": 70.0, "mean_absolute_difference_in_changes_between_members_as_percent_of_their_mean_size": 68.0}, "optB88-vdW against rev-vdW-DF2": {"on_each_member's_sign": {"agree": 3, "disagree": 0, "too_close_to_tell": 2}, "on_each_pair's_order": {"agree": 7, "disagree": 0, "too_close_to_tell": 3}, "mean_difference": -15.0, "mean_absolute_difference_as_percent_of_the_mean_size": 35.0, "mean_absolute_difference_in_changes_between_members_as_percent_of_their_mean_size": 52.0}, "RPBE against rev-vdW-DF2": {"on_each_member's_sign": {"agree": 1, "disagree": 0, "too_close_to_tell": 4}, "on_each_pair's_order": {"agree": 2, "disagree": 1, "too_close_to_tell": 7}, "mean_difference": -80.0, "mean_absolute_difference_as_percent_of_the_mean_size": 80.0, "mean_absolute_difference_in_changes_between_members_as_percent_of_their_mean_size": 100.0}}}]}